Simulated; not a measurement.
{"material": "Pm-3m Ba₃SnO(110) on Pnnm InS(100)", "family": "metals on semiconductors and insulators", "design": {"substrate": "InS", "film": "Ba3SnO", "fit": 1}, "method": "One abrupt interface between two stoichiometric slabs in vacuum, at 0 K, with the film strained to the substrate. Indices are on the axes of each space group's standard setting. Each crystal was relaxed beforehand in r²SCAN+rVV10 in VASP. The learned potential PET-MAD ranked its faces and endings, and with D3 chose the arrangement, and but for magnetic metals and some other magnets set the film's thinning and inner displacements and each slab's far face, which DFT holds as they are. r²SCAN+rVV10 in our DFT code (PAW, 480 eV, dipole correction) relaxed up to 6 Å on each side of the interface, and the same atoms of each slab alone, for up to three pairs of endings. The values are those of the pair with the highest work of separation less the cost of its two cuts, which is the potential's less what the bare slabs gain in DFT. Band edges are those of the unstrained bulk crystals in HSE06, plus any spin–orbit shift from r²SCAN in VASP, lined up by the atoms' potentials in each slab's middle, and followed to the interface along any field there.", "check_against_measurements": {"summary": "The barriers were compared with published measurements on 249 pairs, whatever face was measured and with a pair's two barriers related by its measured gap, and were 0.45 eV off for electrons and 0.53 for holes (root mean square), with the largest misses on wide gaps. Their differences between two substrates under one metal beat predicting none, though for electrons only narrowly without the gaps of over 5 eV, but those between two metals on one substrate didn't: they were 0.44 eV off against 0.38, though 70% of those measured at 0.2 eV or more had the right sign. The works were compared with those of 62 pairs, mostly from liquid drops on ceramics or glass and then raised by 28% (the median by which the solid metals' calculated surface energies exceed their liquids' measured surface tensions), and were 0.76 J/m² too high on average, most of all on nitrides, SiC and diamond, and their differences were worse than predicting none (1.04 against 0.54 J/m²). The dipole is unchecked. Where two metals' barriers were calculated to differ by 0.65 eV or more, the measured difference was typically a third of that, so a ranking of metals is the calculation's, and may not hold in real contacts. The 25 electron barriers that were calculated at 0.6 eV or less, with 1.5 eV or more for holes, were 0.5 eV too low on average. About a fifth of the library was added after this comparison: most of its magnets, ordered alloys and semimetals, every crystal of over 24 atoms, and those with Pr, Nd or a noble gas. Eleven electron barriers with those metals, seven of them Cr's, were then 0.77 eV off, or 0.43 without Cr on BN, which was 2.2 eV too low. Three more were stopped unfinished.", "properties": {"electron barrier": {"bar": "missed, with an error in a change of substrate of 0.63 eV, against a bar of 0.40 and 1.31 for predicting no change", "least_change_taken_as_resolved": "0.65 eV"}, "hole barrier": {"bar": "missed, with an error in a change of substrate of 0.80 eV, against a bar of 0.40 and 1.71 for predicting no change", "least_change_taken_as_resolved": "0.8 eV"}}, "failed": {"a barrier's change between two metals on one substrate": "an error of 0.44 eV, against a bar of 0.40 and 0.38 for predicting no change", "work of separation": "an error in a change of 1.04 J/m², against a bar of 0.45 and 0.54 for predicting no change"}}, "known_limit": "Against measurements of liquid metals on crystals with a gap, this method's works of separation did worse than predicting no change. They are those of ideal, clean faces, and can be many times the measured ones, above all on diamond, SiC and nitrides.", "warnings": ["Nothing tests how far the two crystals would react in time, or whether this interface could be grown. Other faces, endings or oxygen contents can give very different values."], "caution": "Some of these results are doubtful; see the notes after them.", "substrate": {"formula": "InS", "space_group": "Pnnm", "lattice_lengths_A": [4.488, 10.7, 3.954], "face": "(100)", "cells_in_the_ending": 1, "outer_planes_before_relaxing": "S, In at 1.6 Å, S at 2.2 Å, In at 2.7 Å (the cut goes through a plane of S₂, and leaves it partly filled, with S)", "on_the_relaxed_bare_face": "each element's outermost atom lies at a depth of 0.0 Å for S and 1.3 Å for In", "hse06_gap_eV": 1.89, "r2scan_rvv10_gap_without_spin_orbit_coupling_eV": 1.48, "spin_orbit_coupling_included": true, "bare_ionisation_energy_eV": 7.29, "bare_electron_affinity_eV": 5.4}, "film": {"formula": "Ba3SnO", "space_group": "Pm-3m", "lattice_lengths_A": [5.438, 5.438, 5.438], "face": "(110)", "cells_in_the_ending": 1, "outer_planes_before_relaxing": "Ba, BaSnO at 1.9 Å (the cut goes through a plane of Ba₂, and leaves it partly filled, with Ba)", "on_the_relaxed_bare_face": "each element's outermost atom lies at a depth of 0.0 Å for Ba, 1.4 Å for O and 1.7 Å for Sn", "note": "The lattice lengths are the unstrained crystal's, and the bare levels the strained film's.", "bare_work_function_eV": 1.76}, "fit": "2 cells of Ba₃SnO(110) on 2 of InS(100), with [1-10] along [001], in 84.6 Å² and 110 atoms; the film is strained by +2.8% and −1.6% in the plane and −0.1% along its normal", "values": {"electron_barrier_eV": 0.67, "hole_barrier_eV": 1.22, "work_of_separation_J_per_m2": 1.14, "shortest_distance_across_A": 2.58, "interface_dipole_eV": -4.31}, "standard_errors": {"electron_barrier_eV": 0.07, "hole_barrier_eV": 0.07, "interface_dipole_eV": 0.07}, "definitions": {"electron_barrier_eV": "The substrate's conduction edge less the Fermi level.", "hole_barrier_eV": "The Fermi level less the substrate's valence edge.", "work_of_separation_J_per_m2": "The energy to part the interface into two relaxed slabs, with the film still strained.", "shortest_distance_across_A": "The shortest distance between an atom of the substrate and one of the film.", "interface_dipole_eV": "How far joining raises the film's levels against the substrate's, from where a common vacuum level puts them.", "standard_errors": "Rough allowances for tied endings, a field in a slab, charge in r²SCAN's bands or a semimetal's gap on the k-mesh. They aren't statistical, and leave out the method's own error."}, "search": ["the learned potential PET-MAD, with D3's dispersion, relaxed 32 placings, and has a work of separation of 1.04 J/m² for this one", "InS ends, before relaxing and in one cell of its face, in S, In at 1.6 Å, S at 2.2 Å, In at 2.7 Å (the cut goes through a plane of S₂, and leaves it partly filled, with S)", "Ba₃SnO ends, before relaxing and in one cell of its face, in Ba, BaSnO at 1.9 Å (the cut goes through a plane of Ba₂, and leaves it partly filled, with Ba)"], "other_endings": [], "bonding": "shortest distance across 2.58 Å (Sn–S, the film's atom first); contacts within 1.17 times their covalent radii and 0.7 Å of both atoms' shortest: Sn–S 1.2 per nm² at 2.58 Å, Ba–S 7.1 per nm² at 2.98–3.14 Å, Ba–In 2.4 per nm² at 3.53–3.64 Å", "structure": {"cell_A": [[7.909, 0.0, 0.0], [0.0, 10.7, 0.0], [0.0, 0.0, 50.4]], "symbols": "S In S In In S S In In S S In In S S In In S S In In S S In In S S In In S S In In S S In In S In S S In S In In S S In In S S In In S S In In S S In In S S In In S S In In S S In In S S In In S In S Ba Ba Sn O Ba Ba Ba Sn O Ba Ba Ba Sn O Ba Ba Ba Sn O Ba Ba Ba Sn O Ba Ba Ba Sn O Ba", "substrate_atoms": 80, "positions_from_the_learned_potential_A": [[0.0, 6.6, 6.87], [1.98, 6.92, 8.2], [1.98, 9.19, 9.35], [1.97, 4.71, 10.07], [0.0, 9.35, 10.91], [7.9, 3.4, 11.07], [0.01, 6.92, 11.73], [7.91, 1.15, 12.21], [1.98, 6.64, 13.34], [1.98, 1.64, 13.77], [1.98, 9.06, 13.94], [1.98, 4.07, 14.42], [0.0, 9.42, 15.54], [0.0, 3.71, 16.01], [0.0, 6.99, 16.18], [0.0, 1.28, 16.66], [1.98, 6.62, 17.78], [1.98, 1.64, 18.26], [1.98, 9.06, 18.43], [1.98, 4.07, 18.9], [0.0, 9.42, 20.03], [0.0, 3.71, 20.5], [0.0, 6.99, 20.67], [0.0, 1.28, 21.15], [1.98, 6.62, 22.27], [1.98, 1.64, 22.75], [1.98, 9.06, 22.92], [1.98, 4.07, 23.39], [0.0, 9.42, 24.51], [7.89, 3.72, 24.99], [0.02, 7.01, 25.2], [7.9, 1.28, 25.65], [2.02, 6.61, 26.73], [1.99, 1.63, 27.2], [2.09, 8.77, 27.94], [2.06, 4.09, 27.84], [0.05, 8.7, 29.54], [0.06, 3.81, 29.38], [0.17, 1.14, 29.96], [1.4, 1.59, 32.45], [3.96, 6.6, 6.87], [5.94, 6.92, 8.2], [5.94, 9.19, 9.35], [5.93, 4.71, 10.07], [3.96, 9.35, 10.91], [3.95, 3.4, 11.07], [3.96, 6.92, 11.73], [3.95, 1.15, 12.21], [5.94, 6.64, 13.34], [5.93, 1.64, 13.77], [5.93, 9.06, 13.94], [5.93, 4.07, 14.42], [3.95, 9.42, 15.54], [3.95, 3.71, 16.01], [3.95, 6.99, 16.18], [3.95, 1.28, 16.66], [5.93, 6.62, 17.78], [5.93, 1.64, 18.26], [5.93, 9.06, 18.43], [5.93, 4.07, 18.9], [3.95, 9.42, 20.03], [3.95, 3.71, 20.5], [3.95, 6.99, 20.67], [3.95, 1.28, 21.15], [5.93, 6.62, 22.27], [5.93, 1.64, 22.75], [5.93, 9.06, 22.92], [5.93, 4.07, 23.39], [3.95, 9.42, 24.51], [3.96, 3.72, 24.99], [3.98, 7.0, 25.14], [3.96, 1.27, 25.62], [5.93, 6.64, 26.75], [5.91, 1.63, 27.28], [5.93, 8.87, 27.81], [5.89, 4.1, 27.91], [4.05, 8.8, 29.74], [3.93, 3.85, 29.53], [4.07, 1.17, 29.65], [5.86, 1.65, 31.49], [7.06, 9.69, 43.53], [4.37, 7.02, 42.2], [0.49, 7.01, 41.84], [4.96, 9.69, 42.12], [2.36, 9.69, 40.26], [6.28, 9.69, 39.93], [0.56, 7.02, 38.19], [4.51, 7.01, 38.19], [0.56, 9.69, 38.19], [6.32, 9.52, 36.27], [2.63, 9.59, 35.99], [4.11, 6.9, 33.48], [0.54, 6.99, 34.54], [4.74, 9.27, 34.34], [6.8, 9.7, 32.71], [7.06, 4.34, 43.53], [4.37, 1.67, 42.2], [0.49, 1.66, 41.84], [4.96, 4.34, 42.12], [2.36, 4.34, 40.26], [6.28, 4.34, 39.93], [0.56, 1.67, 38.19], [4.51, 1.66, 38.19], [0.56, 4.34, 38.19], [6.35, 4.51, 36.15], [2.55, 4.48, 36.25], [4.13, 2.05, 33.9], [0.37, 1.65, 34.78], [4.53, 4.49, 34.41], [7.48, 4.19, 32.33]], "relaxed_positions_A": [[0.0, 6.6, 6.87], [1.98, 6.92, 8.2], [1.98, 9.19, 9.35], [1.97, 4.71, 10.07], [0.0, 9.35, 10.91], [7.9, 3.4, 11.07], [0.01, 6.92, 11.73], [7.91, 1.15, 12.21], [1.98, 6.64, 13.34], [1.98, 1.64, 13.77], [1.98, 9.06, 13.94], [1.98, 4.07, 14.42], [0.0, 9.42, 15.54], [0.0, 3.71, 16.01], [0.0, 6.99, 16.18], [0.0, 1.28, 16.66], [1.98, 6.62, 17.78], [1.98, 1.64, 18.26], [1.98, 9.06, 18.43], [1.98, 4.07, 18.9], [0.0, 9.42, 20.03], [0.0, 3.71, 20.5], [0.0, 6.99, 20.67], [0.0, 1.28, 21.15], [1.98, 6.62, 22.27], [1.98, 1.64, 22.75], [1.98, 9.06, 22.92], [1.98, 4.07, 23.39], [0.0, 9.42, 24.51], [7.9, 3.7, 24.98], [0.01, 7.0, 25.17], [7.88, 1.27, 25.67], [2.02, 6.64, 26.71], [1.98, 1.64, 27.2], [2.1, 8.82, 27.88], [2.06, 4.11, 27.81], [0.07, 8.65, 29.52], [0.06, 3.78, 29.34], [0.11, 1.11, 29.86], [1.44, 1.47, 32.42], [3.96, 6.6, 6.87], [5.94, 6.92, 8.2], [5.94, 9.19, 9.35], [5.93, 4.71, 10.07], [3.96, 9.35, 10.91], [3.95, 3.4, 11.07], [3.96, 6.92, 11.73], [3.95, 1.15, 12.21], [5.94, 6.64, 13.34], [5.93, 1.64, 13.77], [5.93, 9.06, 13.94], [5.93, 4.07, 14.42], [3.95, 9.42, 15.54], [3.95, 3.71, 16.01], [3.95, 6.99, 16.18], [3.95, 1.28, 16.66], [5.93, 6.62, 17.78], [5.93, 1.64, 18.26], [5.93, 9.06, 18.43], [5.93, 4.07, 18.9], [3.95, 9.42, 20.03], [3.95, 3.71, 20.5], [3.95, 6.99, 20.67], [3.95, 1.28, 21.15], [5.93, 6.62, 22.27], [5.93, 1.64, 22.75], [5.93, 9.06, 22.92], [5.93, 4.07, 23.39], [3.95, 9.42, 24.51], [3.96, 3.7, 24.98], [3.98, 6.99, 25.12], [3.96, 1.26, 25.65], [5.93, 6.66, 26.75], [5.89, 1.64, 27.29], [5.95, 8.9, 27.78], [5.86, 4.12, 27.93], [4.06, 8.77, 29.71], [3.89, 3.84, 29.53], [4.0, 1.16, 29.71], [5.87, 1.72, 31.48], [7.06, 9.7, 43.55], [4.38, 7.03, 42.22], [0.5, 7.02, 41.86], [4.97, 9.7, 42.14], [2.37, 9.7, 40.28], [6.29, 9.7, 39.95], [0.57, 7.03, 38.21], [4.52, 7.03, 38.22], [0.57, 9.7, 38.22], [6.32, 9.57, 36.27], [2.6, 9.64, 36.0], [4.19, 6.95, 33.54], [0.47, 6.99, 34.57], [4.73, 9.38, 34.38], [6.9, 9.8, 32.67], [7.06, 4.35, 43.55], [4.38, 1.68, 42.22], [0.5, 1.67, 41.86], [4.97, 4.35, 42.14], [2.37, 4.35, 40.28], [6.29, 4.35, 39.95], [0.57, 1.68, 38.21], [4.52, 1.68, 38.22], [0.57, 4.35, 38.22], [6.33, 4.47, 36.14], [2.52, 4.46, 36.25], [4.14, 2.0, 33.88], [0.45, 1.67, 34.79], [4.46, 4.48, 34.5], [7.67, 4.12, 32.3]], "largest_force_eV_per_A": 0.031}, "notes_on_the_results": {"warnings": ["InS's bare levels, and so the dipole, are those of its partly filled plane, and may be far from a real surface's. So may the line-up, where the crystals hardly bond.", "Ba₃SnO has few states at its Fermi level, which its faces, strain or doping can therefore move, and it's calculated without spin–orbit coupling. On this k-mesh its slab shows a gap of 0.13 eV, within which that level is unsure, and the standard errors allow half of it.", "The joined cell has rearranged, moving an atom of Ba in Ba₃SnO by 1.2 Å, and another search could end elsewhere.", "The crystals have begun to react or mix, and the values include that. These atoms have lost at least half of their shortest bonds to their own crystal, and are bonded to the other: 1 S of InS (from In to Sn) and 1 Ba of Ba₃SnO (from O to S).", "In the joined cell, through much of the slab of Ba₃SnO, some distances between neighbours have changed by about 0.3 Å beyond any strain, so it may no longer have the structure that is named."]}, "run_times": ["structure search with the learned potential PET-MAD and D3 (110 atoms): 264 s on 16 vCPUs (AMD EPYC).", "r²SCAN+rVV10 potentials and edges of a bulk crystal in our DFT code (8 atoms): 10 s on 16 vCPUs (Intel Xeon).", "HSE06 band edges of a bulk crystal in our DFT code (8 atoms): 8 s on 16 vCPUs (AMD EPYC).", "r²SCAN+rVV10 relaxation of a slab in our DFT code, 2 runs (80 to 110 atoms): 173 to 180 s each on 16 vCPUs (AMD EPYC, Intel Xeon).", "r²SCAN+rVV10 single point of a slab in our DFT code, 2 runs (80 to 110 atoms): 246 to 458 s each on 60 vCPUs (Intel Xeon).", "r²SCAN+rVV10 relaxation of a slab in our DFT code (30 atoms): 163 s on 16 vCPUs (Intel Xeon).", "r²SCAN+rVV10 single point of a slab in our DFT code (30 atoms): 162 s on 16 vCPUs (AMD EPYC)."]}